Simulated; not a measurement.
{"formula": "NaCm(SO4)2", "space_group": "P-1", "property": "orbital make-up of the electronic states", "method": {"name": "r²SCAN, with Löwdin's projections of the states", "program": "our DFT code", "known_error": "In our tests on 61 crystals, our DFT code and VASP agreed within 0.05 eV on a centre and 1 point on a share nine times in ten, but another choice of orbitals often changes a share by 10 to 60% of itself, and typically moves a centre by 0.1 eV, or by 0.3 for an early metal's d and 0.7 for a metal's p."}, "notes": ["Our DFT code projects the states on free atoms' orbitals, made orthogonal by Löwdin's method, and our own script averages over energy, so counts and shares are approximate.", "A shell's centre is the mean energy of the middle 80% of its filled states, over all its element's atoms, and its marks are the means around their 10% and 90% points. Its count includes its share of the bonds, so a formally empty shell has one too.", "What a shell has below the lowest energy that is counted, as in the 2s bands of N, O and F, is left out, so its count can be short.", "Energies are from the valence-band top, and states are counted down to −12 eV. A shell may have gaps between its marks, so its centre is a mean and needn't be a level. Weight in a distant band can pull a mark far out, and the centre too.", "In reality the 5f states of Cm are much changed by spin–orbit coupling and by correlation, which are left out, so their figures are only a rough guide.", "The shares of the highest filled and the lowest empty state are means over any states that are degenerate with them. Those within 0.3 eV can differ, since a flatter band nearby can outweigh that state.", "The rest of the states lies in shells that aren't named, such as most elements' outer s, or in no orbital, as between the atoms. Most metals' empty p shells aren't projected on, so their neighbours' counts and shares take in part of that weight.", "The d shell of Cm is wide enough to take in part of the neighbours' states, so its weight in the filled states can be too high.", "The remaining notes are on the crystal's structure and ground state.", "Nearly all the compounds of Cm from which the hull is built are copies of like elements' compounds, so a missing competing phase is likelier than usual.", "The gap in r²SCAN is typically 20 to 30% too narrow, by our tests.", "With spin–orbit coupling a gap in r²SCAN is usually too narrow, so it needn't be nearer the real one than the gap without.", "r²SCAN can choose the wrong magnetic order, or give one to a crystal that really has none."], "caution": "The crystal's structure or ground state is in some doubt; see the notes after the results.", "values": {"filled_shells": {"Cm 6d": {"electrons_per_atom": 1.1, "centre_eV": -4.31, "lower_mark_eV": -8.0, "upper_mark_eV": -1.1}, "Cm 5f": {"electrons_per_atom": 7.1, "centre_eV": -0.65, "lower_mark_eV": -1.7, "upper_mark_eV": -0.2}, "S 3p": {"electrons_per_atom": 1.2, "centre_eV": -6.39, "lower_mark_eV": -6.9, "upper_mark_eV": -4.5}, "O 2p": {"electrons_per_atom": 4.8, "centre_eV": -3.08, "lower_mark_eV": -6.9, "upper_mark_eV": -0.6}}, "shares_within_0.3_eV_of_the_valence_band_top_percent": {"O 2p": 54, "Cm 5f": 44, "Cm 6d": 1, "the rest": 1}, "shares_within_0.3_eV_of_the_conduction_band_bottom_percent": {"Cm 5f": 97, "O 2p": 1, "Cm 6d": 1, "the rest": 1}, "shares_of_the_highest_filled_state_percent": {"O 2p": 55, "Cm 5f": 44, "Cm 6d": 1, "the rest": 1}, "shares_of_the_lowest_empty_state_percent": {"Cm 5f": 98, "Cm 6d": 1, "the rest": 1}}, "structure": {"cell": {"a": 6.307, "b": 6.922, "c": 7.102, "alpha": 99.13, "beta": 96.22, "gamma": 90.67}, "sites": [["Na", "2i", 0.0598, 0.1929, 0.2864], ["Cm", "2i", 0.3615, 0.6949, 0.2045], ["S", "2i", 0.1321, 0.3171, 0.7855], ["S", "2i", 0.4362, 0.7868, 0.7141], ["O", "2i", 0.0017, 0.16, 0.8413], ["O", "2i", 0.0178, 0.5267, 0.2489], ["O", "2i", 0.2465, 0.2445, 0.6199], ["O", "2i", 0.2863, 0.7917, 0.5392], ["O", "2i", 0.303, 0.3925, 0.9443], ["O", "2i", 0.3108, 0.7941, 0.8789], ["O", "2i", 0.4106, 0.0442, 0.2538], ["O", "2i", 0.4394, 0.3923, 0.3125]], "relaxed_in": "r²SCAN", "starting_structure": "a guess, made by putting other elements into another crystal's structure, with its cell estimated from like compounds, by learned potentials and a fit to DFT's volumes"}, "ground_state": {"method": "r²SCAN", "program": "our DFT code", "energy_above_hull_meV_per_atom": 0, "magnetic_order": "antiferromagnetic", "kind_of_order_is_decided_in_this_method": false}, "notes_on_the_results": {"notes": ["The remaining notes are on the crystal's structure and ground state.", "The magnetic order is undecided, since the lowest states are too close to rank with confidence.", "The gap depends on the order: in r²SCAN and on the same k-points, another state, with a net moment of 7.0 μB per formula unit, has a gap that is 0.17 eV narrower."]}, "run_times": {"this_property": ["Our DFT code, r²SCAN single point with density of states (24 atoms, 4×4×4 k-mesh, 576-point k-mesh for the density of states, spin-polarised): 2.5 min on 16 vCPUs (AMD EPYC)."]}}